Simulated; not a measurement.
{"series": "Ordered monolayers: O–H* + R–Si(OH)₃ → O–Si(OH)₂R* + H₂O; hydroxylated α-Al₂O₃(1-102), with 4.1 terminal OH and 4.1 bridging OH per nm²; 4.11 molecules per nm²", "what_changes": "the tail", "about": "These values are gathered from the members' own records, and the series may have further members that aren't given here. A pair of members is compared in the methods that have both. The methods disagree on it if two put it in opposite orders, each by more than any stated margin, and it's otherwise too close to tell if one is within that margin. Signs are counted likewise. A percentage is null where the mean size is within the margin. Agreement between methods doesn't show that they're right.", "quantities": [{"quantity": "the energy of the equation, per molecule, in eV", "methods_and_checks": ["Plane-wave PAW DFT in VASP 6.6.1, at 0 K with no vibrations. rev-vdW-DF2 relaxed the structures, and r²SCAN+rVV10, optB88-vdW and BEEF-vdW are single points on those. The values are for the face as it was prepared, unless a doubt says otherwise. These calculations missed our marks against measured monolayers, as their changes of work function are off by 69 to 87%, mostly too negative, and their energies are unchecked. A second, harder search of 55 random layers found a packing over 0.1 eV lower for 3 of them, by up to 0.3 eV (16%). It moved their changes of work function, which depend strongly on the packing, by about 0.14 eV (12%) on average, and by up to 1.6 eV."], "members": [{"member": "R = butyl", "rev-vdW-DF2": -2.08, "r²SCAN+rVV10": -2.28, "optB88-vdW": -2.32, "BEEF-vdW": -1.55}, {"member": "R = phenyl", "note": "Protons moved as it relaxed. In each cell the molecules have given 1 to the face, where by the equation they give none. The values are of the relaxed structure.", "rev-vdW-DF2": -2.27, "r²SCAN+rVV10": -2.49, "optB88-vdW": -2.53, "BEEF-vdW": -1.76}, {"member": "R = octyl", "note": "Protons moved as it relaxed. In each cell the molecules have given 1 to the face, where by the equation they give none. The values are of the relaxed structure.", "rev-vdW-DF2": -2.33, "r²SCAN+rVV10": -2.57, "optB88-vdW": -2.69, "BEEF-vdW": -1.75}, {"member": "R = dodecyl", "note": "Protons moved as it relaxed. In each cell the molecules have given 1 to the face, where by the equation they give none. The values are of the relaxed structure.", "rev-vdW-DF2": -2.66, "r²SCAN+rVV10": -2.86, "optB88-vdW": -3.16, "BEEF-vdW": -2.08}, {"member": "R = octadecyl", "rev-vdW-DF2": -3.14, "r²SCAN+rVV10": -3.4, "optB88-vdW": -3.87, "BEEF-vdW": -2.2}], "agreement": {"margin": 0.1, "all methods": {"on_each_member's_sign": {"agree": 5, "disagree": 0}, "on_each_pair's_order": {"agree": 9, "disagree": 0, "too_close_to_tell": 1}}, "r²SCAN+rVV10 against rev-vdW-DF2": {"on_each_member's_sign": {"agree": 5, "disagree": 0}, "on_each_pair's_order": {"agree": 9, "disagree": 0, "too_close_to_tell": 1}, "mean_difference": -0.224, "mean_absolute_difference_as_percent_of_the_mean_size": 9.0, "mean_absolute_difference_in_changes_between_members_as_percent_of_their_mean_size": 6.4}, "optB88-vdW against rev-vdW-DF2": {"on_each_member's_sign": {"agree": 5, "disagree": 0}, "on_each_pair's_order": {"agree": 9, "disagree": 0, "too_close_to_tell": 1}, "mean_difference": -0.418, "mean_absolute_difference_as_percent_of_the_mean_size": 16.7, "mean_absolute_difference_in_changes_between_members_as_percent_of_their_mean_size": 48.6}, "BEEF-vdW against rev-vdW-DF2": {"on_each_member's_sign": {"agree": 5, "disagree": 0}, "on_each_pair's_order": {"agree": 9, "disagree": 0, "too_close_to_tell": 1}, "mean_difference": 0.628, "mean_absolute_difference_as_percent_of_the_mean_size": 25.2, "mean_absolute_difference_in_changes_between_members_as_percent_of_their_mean_size": 36.3}}}, {"quantity": "the change of work function, in eV", "methods_and_checks": ["Plane-wave PAW DFT in VASP 6.6.1, at 0 K with no vibrations. rev-vdW-DF2 relaxed the structures, and r²SCAN+rVV10, optB88-vdW and BEEF-vdW are single points on those. The values are for the face as it was prepared, unless a doubt says otherwise. These calculations missed our marks against measured monolayers, as their changes of work function are off by 69 to 87%, mostly too negative, and their energies are unchecked. A second, harder search of 55 random layers found a packing over 0.1 eV lower for 3 of them, by up to 0.3 eV (16%). It moved their changes of work function, which depend strongly on the packing, by about 0.14 eV (12%) on average, and by up to 1.6 eV."], "members": [{"member": "R = butyl", "rev-vdW-DF2": -0.02, "r²SCAN+rVV10": 0.0, "optB88-vdW": -0.03, "BEEF-vdW": -0.06}, {"member": "R = phenyl", "note": "Protons moved as it relaxed. In each cell the molecules have given 1 to the face, where by the equation they give none. The values are of the relaxed structure.", "rev-vdW-DF2": -0.17, "r²SCAN+rVV10": -0.13, "optB88-vdW": -0.16, "BEEF-vdW": -0.12}, {"member": "R = octyl", "note": "Protons moved as it relaxed. In each cell the molecules have given 1 to the face, where by the equation they give none. The values are of the relaxed structure.", "rev-vdW-DF2": 0.9, "r²SCAN+rVV10": 0.98, "optB88-vdW": 0.91, "BEEF-vdW": 0.96}, {"member": "R = dodecyl", "note": "Protons moved as it relaxed. In each cell the molecules have given 1 to the face, where by the equation they give none. The values are of the relaxed structure.", "rev-vdW-DF2": 1.01, "r²SCAN+rVV10": 1.1, "optB88-vdW": 1.03, "BEEF-vdW": 1.08}, {"member": "R = octadecyl", "rev-vdW-DF2": -0.14, "r²SCAN+rVV10": -0.12, "optB88-vdW": -0.14, "BEEF-vdW": -0.15}], "agreement": {"margin": 0.3, "all methods": {"on_each_member's_sign": {"agree": 2, "disagree": 0, "too_close_to_tell": 3}, "on_each_pair's_order": {"agree": 6, "disagree": 0, "too_close_to_tell": 4}}, "r²SCAN+rVV10 against rev-vdW-DF2": {"on_each_member's_sign": {"agree": 2, "disagree": 0, "too_close_to_tell": 3}, "on_each_pair's_order": {"agree": 6, "disagree": 0, "too_close_to_tell": 4}, "mean_difference": 0.05, "mean_absolute_difference_as_percent_of_the_mean_size": 11.2, "mean_absolute_difference_in_changes_between_members_as_percent_of_their_mean_size": 5.9}, "optB88-vdW against rev-vdW-DF2": {"on_each_member's_sign": {"agree": 2, "disagree": 0, "too_close_to_tell": 3}, "on_each_pair's_order": {"agree": 6, "disagree": 0, "too_close_to_tell": 4}, "mean_difference": 0.006, "mean_absolute_difference_as_percent_of_the_mean_size": 2.2, "mean_absolute_difference_in_changes_between_members_as_percent_of_their_mean_size": 2.1}, "BEEF-vdW against rev-vdW-DF2": {"on_each_member's_sign": {"agree": 2, "disagree": 0, "too_close_to_tell": 3}, "on_each_pair's_order": {"agree": 6, "disagree": 0, "too_close_to_tell": 4}, "mean_difference": 0.026, "mean_absolute_difference_as_percent_of_the_mean_size": 10.3, "mean_absolute_difference_in_changes_between_members_as_percent_of_their_mean_size": 8.5}}}]}